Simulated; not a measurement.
{"formula": "Rb2Tl2PtO6", "space_group": "C2/m", "property": "effective masses", "method": {"name": "r²SCAN without spin–orbit coupling or phonons, as the bare bands' conductivity masses, averaged over each edge's carriers at 300 K", "program": "The DFT code and BoltzTraP2 26.3.1", "known_error": "In our tests against HSE06 with spin–orbit coupling, r²SCAN's mean masses were 8% off for the electrons of 12 semiconductors and 13% off for the holes of nine, which were mostly too light."}, "notes": ["A carrier's mass is the harmonic mean over directions.", "The distance to the next band is the least at one k-point, among the states within 0.1 eV of the edge.", "Spin–orbit coupling on its heavy atoms can change the masses markedly.", "Coordinates of k are in the reciprocal axes of the conventional cell.", "The remaining notes are on the crystal's structure and ground state.", "In our tests on compounds of Rh, Ir, Pd, Pt or Au with oxygen or a halogen, the gap in r²SCAN was typically 30 to 50% narrower than HSE06's, which may itself be too wide."], "values": {"electron_mass_mₑ": 0.63, "electron_masses_by_direction_mₑ": {"at 16° from c": 0.59, "across that direction": 0.66}, "electron_density_of_states_mass_mₑ": 0.61, "effective_density_of_conduction_states_at_300_K_per_cm3": 1.2e+19, "conduction_bottom_at": "Γ", "distance_to_the_next_conduction_band_eV": 1.81, "hole_mass_mₑ": 2.7, "hole_masses_by_direction_mₑ": {"along b": 1.4, "at 7° from a": 3.2, "at 7° from the normal to the ab plane": 10}, "hole_density_of_states_mass_mₑ": 4.6, "effective_density_of_valence_states_at_300_K_per_cm3": 2.5e+20, "valence_top_at": "zone-boundary point k = (0, 1, 0.5)", "distance_to_the_next_valence_band_eV": 0.02}, "structure": {"cell": {"a": 5.859, "b": 9.963, "c": 6.724, "beta": 107.17}, "sites": [["Rb", "4g", 0, 0.1701, 0], ["Tl", "4h", 0, 0.3349, 0.5], ["Pt", "2c", 0, 0, 0.5], ["O", "4i", 0.2352, 0, 0.3332], ["O", "8j", 0.204, 0.1483, 0.6684]], "relaxed_in": "r²SCAN", "starting_structure": "a guess, made by putting other elements into another crystal's structure, and relaxing or resizing it with learned potentials"}, "ground_state": {"method": "r²SCAN", "program": "dft", "energy_above_hull_meV_per_atom": 0, "magnetic_order": "none"}, "run_times": {"this_property": ["r²SCAN single point with band energies (11 atoms, 48 k-points, bands at 88 k-points): 16 s on 4 vCPUs (Intel Xeon).", "r²SCAN single point with band energies, 4 runs (11 atoms, 48 k-points): from 8 s (bands at 293 k-points) to 9 s (bands at 320 k-points) on 16 vCPUs (AMD EPYC), summing to 34 s.", "BoltzTraP2, band interpolation and Boltzmann transport (11 atoms, 3 bands, 607 irreducible k-points): 10 s on 4 vCPUs (Intel Xeon).", "Together these used 11 vCPU-minutes."]}}